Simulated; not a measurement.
{"series": "Paramagnetic pairs with Al on a site of Si in 4H-SiC, at the charge +1", "what_changes": "its partner (a small v is a vacancy)", "about": "These values are gathered from the members' own records, and the series may have further members that aren't given here. A pair of members is compared in the methods that have both. The methods disagree on it if two put it in opposite orders, each by more than any stated margin, and it's otherwise too close to tell if one is within that margin. Signs are counted likewise. A percentage is null where the mean size is within the margin. Agreement between methods doesn't show that they're right.", "quantities": [{"quantity": "the principal hyperfine coupling of ¹³C, for the shell and along the axis where it's largest in HSE06, in MHz", "methods_and_checks": ["These are calculated by DFT in VASP, in HSE06, a dielectric-dependent PBE0, r²SCAN and PBEsol, all at HSE06's static structure, with no spin–orbit coupling. Even in the hybrids, a small isotropic part can be off by tens of per cent or more for that reason, as each record's tests on radicals show. Each cell has one k-point. For the same spin density a coupling goes as 1/S. Against measured couplings, HSE06's median error in size was 7% for nuclei other than transition-metal guests' own, which passed our check, and 39% for those, which missed it: d³ and d⁵ ions were too small, and the d⁷ and d⁸ ions of Co, Ni and Cu too large."], "members": [{"member": "B_C, S = 1/2", "note": "on the hexagonal site of Si and the quasi-cubic site of C; never the lowest charge; its spin is spread widely. In PBEsol this coupling differs between the one k-point and a mesh by 13% of the larger.", "HSE06": 20.0, "DD-PBE0": 17.2, "r²SCAN": 20.8, "PBEsol": 13.2}, {"member": "Cl_C, S = 1/2", "note": "on the hexagonal site of C and the hexagonal site of Si", "HSE06": 30.8, "DD-PBE0": 30.0, "r²SCAN": 33.9, "PBEsol": 27.5}, {"member": "F_C, S = 1/2", "note": "on the hexagonal site of Si and the quasi-cubic site of C; never the lowest charge. In PBEsol this coupling differs between the one k-point and a mesh by 11% of the larger.", "HSE06": 11.9, "DD-PBE0": 11.3, "r²SCAN": 15.3, "PBEsol": 9.59}], "agreement": {"margin": 1.0, "all methods": {"on_each_member's_sign": {"agree": 3, "disagree": 0}, "on_each_pair's_order": {"agree": 3, "disagree": 0}}, "DD-PBE0 against HSE06": {"on_each_member's_sign": {"agree": 3, "disagree": 0}, "on_each_pair's_order": {"agree": 3, "disagree": 0}, "mean_difference": -1.4, "mean_absolute_difference_as_percent_of_the_mean_size": 6.7, "mean_absolute_difference_in_changes_between_members_as_percent_of_their_mean_size": 11.6}, "r²SCAN against HSE06": {"on_each_member's_sign": {"agree": 3, "disagree": 0}, "on_each_pair's_order": {"agree": 3, "disagree": 0}, "mean_difference": 2.43, "mean_absolute_difference_as_percent_of_the_mean_size": 11.6, "mean_absolute_difference_in_changes_between_members_as_percent_of_their_mean_size": 13.8}, "PBEsol against HSE06": {"on_each_member's_sign": {"agree": 3, "disagree": 0}, "on_each_pair's_order": {"agree": 3, "disagree": 0}, "mean_difference": -4.14, "mean_absolute_difference_as_percent_of_the_mean_size": 19.8, "mean_absolute_difference_in_changes_between_members_as_percent_of_their_mean_size": 23.8}}}, {"quantity": "the principal hyperfine coupling of ²⁹Si, for the shell and along the axis where it's largest in HSE06, in MHz", "methods_and_checks": ["These are calculated by DFT in VASP, in HSE06, a dielectric-dependent PBE0, r²SCAN and PBEsol, all at HSE06's static structure, with no spin–orbit coupling. Even in the hybrids, a small isotropic part can be off by tens of per cent or more for that reason, as each record's tests on radicals show. Each cell has one k-point. For the same spin density a coupling goes as 1/S. Against measured couplings, HSE06's median error in size was 7% for nuclei other than transition-metal guests' own, which passed our check, and 39% for those, which missed it: d³ and d⁵ ions were too small, and the d⁷ and d⁸ ions of Co, Ni and Cu too large."], "members": [{"member": "B_C, S = 1/2", "note": "on the hexagonal site of Si and the quasi-cubic site of C; never the lowest charge; its spin is spread widely. In PBEsol this coupling differs between the one k-point and a mesh by 17% of the larger.", "HSE06": 21.7, "DD-PBE0": 16.0, "r²SCAN": 11.9, "PBEsol": 6.42}, {"member": "Cl_C, S = 1/2", "note": "on the hexagonal site of C and the hexagonal site of Si", "HSE06": -202.0, "DD-PBE0": -186.0, "r²SCAN": -217.0, "PBEsol": -154.0}, {"member": "F_C, S = 1/2", "note": "on the hexagonal site of Si and the quasi-cubic site of C; never the lowest charge", "HSE06": -173.0, "DD-PBE0": -167.0, "r²SCAN": -222.0, "PBEsol": -150.0}], "agreement": {"margin": 1.0, "all methods": {"on_each_member's_sign": {"agree": 3, "disagree": 0}, "on_each_pair's_order": {"agree": 2, "disagree": 1}}, "DD-PBE0 against HSE06": {"on_each_member's_sign": {"agree": 3, "disagree": 0}, "on_each_pair's_order": {"agree": 3, "disagree": 0}, "mean_difference": 5.43, "mean_absolute_difference_as_percent_of_the_mean_size": 7.0, "mean_absolute_difference_in_changes_between_members_as_percent_of_their_mean_size": 9.7}, "r²SCAN against HSE06": {"on_each_member's_sign": {"agree": 3, "disagree": 0}, "on_each_pair's_order": {"agree": 2, "disagree": 1}, "mean_difference": -24.6, "mean_absolute_difference_as_percent_of_the_mean_size": 18.6, "mean_absolute_difference_in_changes_between_members_as_percent_of_their_mean_size": 17.5}, "PBEsol against HSE06": {"on_each_member's_sign": {"agree": 3, "disagree": 0}, "on_each_pair's_order": {"agree": 3, "disagree": 0}, "mean_difference": 18.6, "mean_absolute_difference_as_percent_of_the_mean_size": 21.7, "mean_absolute_difference_in_changes_between_members_as_percent_of_their_mean_size": 28.3}}}]}